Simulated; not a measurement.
{"formula": "Tl2CaO2", "space_group": "R-3m", "property": "effective masses", "method": {"name": "r²SCAN+rVV10 without spin–orbit coupling or phonons, as the bare bands' conductivity masses, averaged over each edge's carriers at 300 K", "program": "The DFT code and BoltzTraP2 26.3.1", "known_error": "In our tests against HSE06 with spin–orbit coupling, r²SCAN's mean masses were 8% off for the electrons of 12 semiconductors and 13% off for the holes of nine, which were mostly too light."}, "notes": ["A carrier's mass is the harmonic mean over directions.", "The distance to the next band is the least at one k-point, among the states within 0.1 eV of the edge.", "Spin–orbit coupling on its heavy atoms can change the masses markedly.", "Coordinates of k are in the reciprocal axes of the conventional cell.", "The remaining notes are on the crystal's structure and ground state.", "The gap in r²SCAN+rVV10 is typically 20 to 30% too narrow, by our tests."], "structure": {"cell": {"a": 3.451, "c": 27.499}, "sites": [["Tl", "6c", 0, 0, 0.2289], ["Ca", "3a", 0, 0, 0], ["O", "6c", 0, 0, 0.3804]], "relaxed_in": "r²SCAN+rVV10", "starting_structure": "a guess, made by putting other elements into another crystal's structure, and relaxing or resizing it with learned potentials"}, "values": {"electron_mass_mₑ": 0.79, "electron_masses_by_direction_mₑ": {"in the ab plane": 0.59, "along c": 2.5}, "electron_density_of_states_mass_mₑ": 2.2, "effective_density_of_conduction_states_at_300_K_per_cm3": 8.2e+19, "conduction_bottom_at": "zone-boundary point k = (0.5, 0, 0.5)", "distance_to_the_next_conduction_band_eV": 0.5, "hole_mass_mₑ": 0.87, "hole_masses_by_direction_mₑ": {"in the ab plane": 1.1, "along c": 0.6}, "hole_density_of_states_mass_mₑ": 4.7, "effective_density_of_valence_states_at_300_K_per_cm3": 2.6e+20, "valence_top_at": "near k = (0.45, 0, 0.91)", "distance_to_the_next_valence_band_eV": 0.88}, "ground_state": {"method": "r²SCAN+rVV10", "program": "dft", "energy_above_hull_meV_per_atom": 0, "magnetic_order": "none"}, "notes_on_the_results": {"notes": ["The valence band comes within 0.02 eV of its top at the zone-boundary point k = (0.5, 0, 0.5) too."]}, "run_times": {"this_property": ["r²SCAN+rVV10 single point with band energies, 6 runs (5 atoms, 98 k-points): from 3 s (bands at 1 k-point) to 8 s (bands at 320 k-points) on 4 vCPUs (AMD EPYC), summing to 37 s.", "BoltzTraP2, band interpolation and Boltzmann transport (5 atoms, 3 bands, 563 irreducible k-points): 8 s on 4 vCPUs (Intel Xeon).", "Together these used 3.0 vCPU-minutes."]}}